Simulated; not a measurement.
{"formula": "NaCm3SiS7", "space_group": "P6_3", "property": "magnetic ground state among collinear orders", "method": {"name": "r²SCAN", "program": "dft", "known_error": "On compounds of Ce, Yb and the actinides in our tests, it told rightly whether a magnet has a net moment or is an antiferromagnet in 29 of 41, and gave moments to 30 of 43 that have no magnetic order."}, "notes": ["The moments are spins alone, and a site's is that within a sphere whose radius is about 0.4 of its atom's shortest bond.", "The values with spin–orbit coupling rest on a further run, with no atom moved and the spins started along c. All the others leave it out.", "Nearly all the compounds of Cm from which the hull is built are copies of like elements' compounds, so a missing competing phase is likelier than usual.", "The gap in r²SCAN is typically 20 to 30% too narrow, by our tests."], "caution": "Some of these results are doubtful; see the notes after them.", "structure": {"cell": {"a": 10.154, "c": 5.75}, "sites": [["Na", "2a", 0, 0, 0], ["Cm", "6c", 0.126, 0.3609, 0.2717], ["Si", "2b", "1/3", "2/3", 0.8601], ["S", "2b", "1/3", "2/3", 0.4943], ["S", "6c", 0.0904, 0.2585, 0.7485], ["S", "6c", 0.1127, 0.5895, 0.006]], "relaxed_in": "r²SCAN", "starting_structure": "a guess, made by putting other elements into another crystal's structure, with its cell estimated from like compounds, by learned potentials and a fit to DFT's volumes"}, "values": {"magnetic_order": "antiferromagnetic", "kind_of_order_is_decided_in_this_method": true, "net_moment_μB_per_formula_unit": 0.0, "site_moments_μB": {"Cm": [6.74, -6.74]}, "with_spin_orbit": {"sizes_of_spin_moments_μB": {"Cm": 6.57}}, "without_it_on_the_same_k_points": {"sizes_of_spin_moments_μB": {"Cm": 6.74}}, "list_of_orders": [{"order": "the ground state's order (spins opposed in all of the Cm–Cm pairs at 4.32 Å, none at 4.76 Å, all at 5.48 Å and none at 5.58 Å)", "energy_meV_per_magnetic_atom": -4.4}, {"order": "spins opposed in all of the Cm–Cm pairs at 4.32 Å, 2/3 at 4.76 Å, 1/3 at 5.48 Å and none at 5.58 Å", "energy_meV_per_magnetic_atom": -4.2}, {"order": "spins opposed in 2/3 of the Cm–Cm pairs at 4.32 Å, 2/3 at 4.76 Å, 1/3 at 5.48 Å and 2/3 at 5.58 Å", "energy_meV_per_magnetic_atom": -3.8}, {"order": "spins opposed in 2/3 of the Cm–Cm pairs at 4.32 Å, 2/3 at 4.76 Å, none at 5.48 Å and 2/3 at 5.58 Å", "energy_meV_per_magnetic_atom": -3.8}, {"order": "parallel spins", "energy_meV_per_magnetic_atom": 0}]}, "ground_state": {"method": "r²SCAN", "program": "dft", "energy_above_hull_meV_per_atom": 25}, "notes_on_the_results": {"notes": ["By their coarse meshes of k-points, the list's energies can be several meV off.", "Spins are opposed in all of the Cm–Cm pairs at 4.32 Å and in none at 4.76 Å. The spins form alternating (001) layers, 2.9 Å apart. The pairs that S bridges at over 140° are Cm–S–Cm at 5.58 Å (151°) and 5.75 Å (145°), all parallel.", "This is the lowest state found from 13 collinear starts. The list's distances and energies, per Cm, are from rougher runs with fewer k-points, on the structure relaxed from parallel spins. With the full k-points, and relaxed only where that promised a gain, this state lies 4.3 meV per Cm below parallel spins. Relaxing this order promised next to no gain, so its structure is the one to which the parallel start relaxed. The list leaves out further states, from −3.4 up."]}}